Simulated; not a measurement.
{"formula": "Fr2RbIrF6", "space_group": "Fm-3m", "property": "effective masses", "method": {"name": "r²SCAN without spin–orbit coupling or phonons, as the bare bands' conductivity masses, averaged over each edge's carriers at 300 K", "program": "The DFT code and BoltzTraP2 26.3.1"}, "notes": ["The distance to the next band is the least at one k-point, among the states within 0.1 eV of the edge.", "Spin–orbit coupling on its heavy atoms can change the masses markedly.", "The remaining notes are on the crystal's structure and ground state.", "Nearly all the compounds of Fr from which the hull is built are copies of like elements' compounds, so a missing competing phase is likelier than usual.", "In our tests on compounds of Rh, Ir, Pd, Pt or Au with oxygen or a halogen, the gap in r²SCAN was typically 30 to 50% narrower than HSE06's, which may itself be too wide.", "With spin–orbit coupling a gap in r²SCAN is usually too narrow, so it needn't be nearer the real one than the gap without."], "caution": "Some of these results are doubtful; see the notes after them.", "structure": {"cell": {"a": 9.364}, "sites": [["Fr", "8c", 0.25, 0.25, 0.25], ["Rb", "4a", 0, 0, 0], ["Ir", "4b", 0.5, 0.5, 0.5], ["F", "24e", 0.2844, 0, 0]], "relaxed_in": "r²SCAN", "starting_structure": "a guess, made by putting other elements into another crystal's structure, with its cell estimated from like compounds, by learned potentials and a fit to DFT's volumes"}, "values": {"electron_mass_mₑ": 2.5, "electron_density_of_states_mass_mₑ": 5.3, "effective_density_of_conduction_states_at_300_K_per_cm3": 3e+20, "conduction_bottom_at": "X", "distance_to_the_next_conduction_band_eV": 0.0, "hole_mass_mₑ": 35, "hole_density_of_states_mass_mₑ": 49, "effective_density_of_valence_states_at_300_K_per_cm3": 8.7e+21, "valence_top_at": "W", "distance_to_the_next_valence_band_eV": 0.0}, "ground_state": {"method": "r²SCAN", "program": "dft", "energy_above_hull_meV_per_atom": 0, "magnetic_order": "none"}, "notes_on_the_results": {"notes": ["The valence band comes within 0.02 eV of its top at X too.", "HSE06 puts the conduction bottom at Γ, so the electrons' masses may differ from these.", "HSE06 puts the valence top at X, so the holes' masses may differ from these."], "on_the_method": {"known_error": "We have no test on bands as narrow as its holes', whose masses depend strongly on the functional, and whose real carriers often hop as small polarons."}}, "run_times": {"this_property": ["r²SCAN single point with band energies, 4 runs (10 atoms, 4×4×4 k-mesh): from 4 s (bands at 1 k-point) to 38 s (bands at 108 k-points) on 4 vCPUs, summing to 62 s.", "r²SCAN single point with band energies, 2 runs (10 atoms, 4×4×4 k-mesh, bands at 320 k-points): 8 to 12 s each on 16 vCPUs (AMD EPYC).", "BoltzTraP2, band interpolation and Boltzmann transport (10 atoms, 6 bands, 171 irreducible k-points): 5 s on 4 vCPUs (AMD EPYC).", "Together these used 9.8 vCPU-minutes."]}}